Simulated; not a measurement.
{"material": "Pm-3m FeCo(110) on Pnma Sb₂S₃(100)", "family": "metals on semiconductors and insulators", "design": {"substrate": "Sb2S3", "film": "FeCo", "fit": 1}, "method": "One abrupt interface between two stoichiometric slabs in vacuum, at 0 K, with the film strained to the substrate. Each crystal was relaxed beforehand in r²SCAN+rVV10 in VASP. The learned potential PET-MAD ranked its faces and endings, and with D3 chose the arrangement, and but for a ferromagnet set the film's thinning and inner displacements and each slab's far face, which DFT holds as they are. r²SCAN+rVV10 in our DFT code (PAW, 480 eV, dipole correction) relaxed up to 6 Å on each side of the interface, and the same atoms of each slab alone, for up to three pairs of endings. The values are those of the pair with the highest work of separation less what its two cuts cost in the potential. Band edges are those of the unstrained bulk crystals in HSE06, plus any spin–orbit shift from r²SCAN in VASP, lined up by the atoms' potentials in each slab's middle, and followed to the interface along any field there.", "check_against_measurements": {"summary": "The barriers were compared with published measurements on 249 pairs, whatever face was measured and with a pair's two barriers related by its measured gap, and were 0.45 eV off for electrons and 0.53 for holes (root mean square), with the largest misses on wide gaps. Their differences between two substrates under one metal beat predicting none, though for electrons only narrowly without the gaps of over 5 eV, but those between two metals on one substrate didn't: they were 0.44 eV off against 0.38, though 70% of those measured at 0.2 eV or more had the right sign. The works were compared with those of 62 pairs, mostly from liquid drops on ceramics or glass and then raised by 28% (the median by which the solid metals' calculated surface energies exceed their liquids' measured surface tensions), and were 0.76 J/m² too high on average, most of all on nitrides, SiC and diamond, and their differences were worse than predicting none (1.04 against 0.54 J/m²). The dipole is unchecked. Where two metals' barriers were calculated to differ by 0.65 eV or more, the measured difference was typically a third of that, so a ranking of metals is the calculation's, and may not hold in real contacts. The 25 electron barriers that were calculated at 0.6 eV or less, with 1.5 eV or more for holes, were 0.5 eV too low on average. About a fifth of the library was added after this comparison: most of its magnets, ordered alloys and semimetals, every crystal of over 24 atoms, and those with Pr, Nd or a noble gas. Eleven electron barriers with those metals, seven of them Cr's, were then 0.77 eV off, or 0.43 without Cr on BN, which was 2.2 eV too low. Three more were stopped unfinished.", "properties": {"electron barrier": {"bar": "missed, with an error in a change of substrate of 0.63 eV, against a bar of 0.40 and 1.31 for predicting no change", "least_change_taken_as_resolved": "0.65 eV"}, "hole barrier": {"bar": "missed, with an error in a change of substrate of 0.80 eV, against a bar of 0.40 and 1.71 for predicting no change", "least_change_taken_as_resolved": "0.8 eV"}}, "failed": {"a barrier's change between two metals on one substrate": "an error of 0.44 eV, against a bar of 0.40 and 0.38 for predicting no change", "work of separation": "an error in a change of 1.04 J/m², against a bar of 0.45 and 0.54 for predicting no change"}}, "warnings": ["Nothing tests whether the two crystals would react, or whether this interface could be grown. Other faces, endings or oxygen contents can give very different values."], "caution": "Some of these results are doubtful; see the notes after them.", "substrate": {"formula": "Sb2S3", "space_group": "Pnma", "lattice_lengths_A": [11.443, 3.839, 11.22], "face": "(100)", "cells_in_the_ending": 1, "outer_planes_before_relaxing": "S, SbS at 0.8 Å, SbS at 1.9 Å, SbS at 2.8 Å", "hse06_gap_eV": 1.78, "spin_orbit_coupling_included": true, "bare_ionisation_energy_eV": 5.78, "bare_electron_affinity_eV": 4.0}, "film": {"formula": "FeCo", "space_group": "Pm-3m", "lattice_lengths_A": [2.828, 2.828, 2.828], "face": "(110)", "cells_in_the_ending": 1, "outer_planes_before_relaxing": "FeCo, FeCo at 2.0 Å", "bare_work_function_eV": 5.13}, "fit": "4 cells of FeCo(110) on 1 of Sb₂S₃(100), with [1-10] along [010], in 43.1 Å² and 88 atoms; the film is strained by −0.8% and −4.0% in the plane and +2.6% along its normal", "values": {"electron_barrier_eV": 0.8, "hole_barrier_eV": 0.98, "work_of_separation_J_per_m2": 1.67, "shortest_distance_across_A": 2.17, "interface_dipole_eV": 0.32}, "standard_errors": {}, "definitions": {"electron_barrier_eV": "The substrate's conduction edge less the Fermi level.", "hole_barrier_eV": "The Fermi level less the substrate's valence edge.", "work_of_separation_J_per_m2": "The energy to part the interface into two relaxed slabs, with the film still strained.", "shortest_distance_across_A": "The shortest distance between an atom of the substrate and one of the film.", "interface_dipole_eV": "How far joining raises the film's levels against the substrate's, from where a common vacuum level puts them."}, "search": ["the learned potential PET-MAD, with D3's dispersion, relaxed 32 placings, and has a work of separation of 2.09 J/m² for this one", "Sb₂S₃ ends, before relaxing and in one cell of its face, in S, SbS at 0.8 Å, SbS at 1.9 Å, SbS at 2.8 Å", "FeCo ends, before relaxing and in one cell of its face, in FeCo, FeCo at 2.0 Å", "the potential has no spin, and was given Cr in place of Fe and Ni in place of Co", "in the search, ferromagnetic FeCo kept its bulk's structure throughout"], "other_endings": [], "bonding": "shortest distance across 2.17 Å (Fe–S, the film's atom first); contacts within 1.17 times their covalent radii and 0.7 Å of both atoms' shortest: Fe–S 9.3 per nm² at 2.17–2.30 Å, Co–S 9.3 per nm² at 2.48–2.52 Å, Fe–Sb 4.6 per nm² at 2.49–2.72 Å, Co–Sb 4.6 per nm² at 2.86–2.92 Å", "structure": {"cell_A": [[3.839, 0.0, 0.0], [0.0, 11.22, 0.0], [0.0, 0.0, 48.0]], "symbols": "S Sb S S Sb Sb S S Sb S S Sb S S Sb Sb S S Sb S S Sb S S Sb Sb S S Sb S S Sb S S Sb Sb S S Sb S Fe Co Fe Co Fe Co Fe Co Fe Co Fe Co Fe Co Fe Co Fe Co Fe Co Fe Co Fe Co Fe Co Fe Co Fe Co Fe Co Fe Co Fe Co Fe Co Fe Co Fe Co Fe Co Fe Co Fe Co", "substrate_atoms": 40, "positions_from_the_learned_potential_A": [[0.95, 2.08, 7.11], [2.87, 0.43, 7.8], [2.87, 4.95, 7.85], [0.96, 9.77, 8.93], [0.95, 3.83, 9.04], [2.87, 7.6, 9.79], [2.87, 1.31, 10.07], [0.95, 6.25, 10.83], [0.95, 10.8, 11.17], [2.87, 9.02, 11.84], [0.96, 3.47, 12.84], [2.88, 5.22, 13.5], [2.88, 0.68, 13.77], [0.96, 6.98, 14.62], [0.96, 1.95, 14.86], [2.88, 9.27, 15.52], [2.88, 4.24, 15.76], [0.96, 10.54, 16.61], [0.96, 6.0, 16.88], [2.88, 7.75, 17.53], [0.96, 2.14, 18.57], [2.88, 0.39, 19.22], [2.88, 4.93, 19.49], [0.96, 9.85, 20.34], [0.96, 3.66, 20.58], [2.88, 7.56, 21.24], [2.88, 1.37, 21.48], [0.96, 6.29, 22.33], [0.96, 10.83, 22.6], [2.88, 9.08, 23.26], [0.97, 3.3, 24.15], [2.84, 5.23, 24.87], [2.86, 0.52, 25.34], [0.98, 6.64, 26.03], [0.98, 2.25, 26.35], [2.65, 9.51, 26.3], [2.89, 3.98, 27.01], [3.04, 1.57, 29.0], [3.02, 6.9, 28.46], [1.98, 9.91, 28.97], [0.61, 5.71, 40.89], [2.53, 7.11, 40.89], [2.53, 5.71, 38.83], [0.61, 7.11, 38.83], [0.61, 5.71, 36.78], [2.53, 7.11, 36.78], [2.53, 5.71, 34.73], [0.61, 7.11, 34.73], [0.61, 5.71, 32.68], [2.53, 7.11, 32.68], [2.53, 5.71, 30.62], [0.61, 7.11, 30.62], [0.61, 8.52, 40.89], [2.53, 9.92, 40.89], [2.53, 8.52, 38.83], [0.61, 9.92, 38.83], [0.61, 8.52, 36.78], [2.53, 9.92, 36.78], [2.53, 8.52, 34.73], [0.61, 9.92, 34.73], [0.61, 8.52, 32.68], [2.53, 9.92, 32.68], [2.53, 8.52, 30.62], [0.61, 9.92, 30.62], [0.61, 0.1, 40.89], [2.53, 1.5, 40.89], [2.53, 0.1, 38.83], [0.61, 1.5, 38.83], [0.61, 0.1, 36.78], [2.53, 1.5, 36.78], [2.53, 0.1, 34.73], [0.61, 1.5, 34.73], [0.61, 0.1, 32.68], [2.53, 1.5, 32.68], [2.53, 0.1, 30.62], [0.61, 1.5, 30.62], [0.61, 2.91, 40.89], [2.53, 4.31, 40.89], [2.53, 2.91, 38.83], [0.61, 4.31, 38.83], [0.61, 2.91, 36.78], [2.53, 4.31, 36.78], [2.53, 2.91, 34.73], [0.61, 4.31, 34.73], [0.61, 2.91, 32.68], [2.53, 4.31, 32.68], [2.53, 2.91, 30.62], [0.61, 4.31, 30.62]], "relaxed_positions_A": [[0.95, 2.08, 7.11], [2.87, 0.43, 7.8], [2.87, 4.95, 7.85], [0.96, 9.77, 8.93], [0.95, 3.83, 9.04], [2.87, 7.6, 9.79], [2.87, 1.31, 10.07], [0.95, 6.25, 10.83], [0.95, 10.8, 11.17], [2.87, 9.02, 11.84], [0.96, 3.47, 12.84], [2.88, 5.22, 13.5], [2.88, 0.68, 13.77], [0.96, 6.98, 14.62], [0.96, 1.95, 14.86], [2.88, 9.27, 15.52], [2.88, 4.24, 15.76], [0.96, 10.54, 16.61], [0.96, 6.0, 16.88], [2.88, 7.75, 17.53], [0.96, 2.14, 18.57], [2.88, 0.39, 19.22], [2.88, 4.93, 19.49], [0.96, 9.85, 20.34], [0.96, 3.66, 20.58], [2.88, 7.56, 21.24], [2.88, 1.37, 21.48], [0.96, 6.29, 22.33], [0.96, 10.83, 22.6], [2.88, 9.08, 23.26], [0.93, 3.22, 24.2], [2.79, 5.23, 24.87], [2.83, 0.48, 25.33], [0.91, 6.66, 25.94], [0.92, 2.23, 26.4], [2.81, 9.45, 26.21], [2.83, 4.0, 27.05], [2.73, 1.56, 29.12], [2.74, 6.61, 28.64], [2.7, 9.64, 29.03], [0.78, 5.56, 40.94], [2.7, 6.96, 40.94], [2.7, 5.56, 38.88], [0.78, 6.96, 38.88], [0.78, 5.56, 36.83], [2.7, 6.96, 36.83], [2.7, 5.57, 34.84], [0.78, 6.98, 34.82], [0.78, 5.57, 32.84], [2.7, 6.96, 32.82], [2.7, 5.5, 30.86], [0.79, 6.88, 30.78], [0.78, 8.37, 40.94], [2.7, 9.77, 40.94], [2.7, 8.37, 38.88], [0.78, 9.77, 38.88], [0.78, 8.37, 36.83], [2.7, 9.77, 36.83], [2.7, 8.38, 34.8], [0.78, 9.77, 34.79], [0.79, 8.37, 32.74], [2.7, 9.77, 32.74], [2.7, 8.28, 30.79], [0.79, 9.73, 30.66], [0.78, -0.05, 40.94], [2.7, 1.35, 40.94], [2.7, -0.05, 38.88], [0.78, 1.35, 38.88], [0.78, -0.05, 36.83], [2.7, 1.35, 36.83], [2.7, -0.06, 34.78], [0.78, 1.34, 34.8], [0.79, -0.05, 32.7], [2.7, 1.36, 32.77], [2.71, -0.03, 30.73], [0.79, 1.43, 30.71], [0.78, 2.76, 40.94], [2.7, 4.16, 40.94], [2.7, 2.76, 38.88], [0.78, 4.16, 38.88], [0.78, 2.76, 36.83], [2.7, 4.16, 36.83], [2.7, 2.74, 34.82], [0.78, 4.15, 34.84], [0.78, 2.75, 32.8], [2.7, 4.16, 32.88], [2.7, 2.9, 30.83], [0.78, 4.2, 30.93]], "largest_force_eV_per_A": 0.062}, "notes_on_the_results": {"known_limit": "The crystals have begun to react or mix, which the values include, where atoms have lost at least half of their shortest bonds to their own crystal and are bonded to the other: 1 S of Sb₂S₃ (from Sb to Fe) and 1 Sb of Sb₂S₃ (from S to Fe). Against measurements of liquid metals on crystals with a gap, this method's works of separation did worse than predicting no change. They are those of ideal, clean faces, and can be many times the measured ones, above all on diamond, SiC and nitrides.", "warnings": ["The interface has rearranged, moving an atom of S in Sb₂S₃ by 4.1 Å. The work includes that, and another search could end elsewhere."]}, "run_times": ["structure search with the learned potential PET-MAD and D3 (88 atoms): 150 s on 16 vCPUs (AMD EPYC).", "r²SCAN+rVV10 potentials and edges of a bulk crystal in our DFT code (20 atoms): 6 s on 16 vCPUs (AMD EPYC).", "HSE06 band edges of a bulk crystal in our DFT code (20 atoms): 18 s on 16 vCPUs (AMD EPYC).", "r²SCAN+rVV10 relaxation of a slab in our DFT code, 3 runs (40 to 88 atoms): 25 to 1,912 s each on 16 vCPUs (AMD EPYC).", "r²SCAN+rVV10 single point of a slab in our DFT code, 3 runs (40 to 88 atoms): 36 to 740 s each on 16 vCPUs (AMD EPYC)."]}